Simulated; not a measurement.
{"material": "Pm-3m ScAl₃(110) on Imma Zn₂SnO₄(001) [spinel (100)]", "family": "metals on semiconductors and insulators", "design": {"substrate": "Zn2SnO4", "film": "ScAl3", "fit": 1}, "method": "One abrupt interface between two stoichiometric slabs in vacuum, at 0 K, with the film strained to the substrate. Indices are on the axes of each space group's standard setting. Each crystal was relaxed beforehand in r²SCAN+rVV10 in VASP. The learned potential PET-MAD ranked its faces and endings, and with D3 chose the arrangement, and but for magnetic metals and some other magnets set the film's thinning and inner displacements and each slab's far face, which DFT holds as they are. r²SCAN+rVV10 in our DFT code (PAW, 480 eV, dipole correction) relaxed up to 6 Å on each side of the interface, and the same atoms of each slab alone, for up to three pairs of endings. The values are those of the pair with the highest work of separation less the cost of its two cuts, which is the potential's less what the bare slabs gain in DFT. Band edges are those of the unstrained bulk crystals in HSE06, plus any spin–orbit shift from r²SCAN in VASP, lined up by the atoms' potentials in each slab's middle, and followed to the interface along any field there.", "check_against_measurements": {"summary": "The barriers were compared with published measurements on 249 pairs, whatever face was measured and with a pair's two barriers related by its measured gap, and were 0.45 eV off for electrons and 0.53 for holes (root mean square), with the largest misses on wide gaps. Their differences between two substrates under one metal beat predicting none, though for electrons only narrowly without the gaps of over 5 eV, but those between two metals on one substrate didn't: they were 0.44 eV off against 0.38, though 70% of those measured at 0.2 eV or more had the right sign. The works were compared with those of 62 pairs, mostly from liquid drops on ceramics or glass and then raised by 28% (the median by which the solid metals' calculated surface energies exceed their liquids' measured surface tensions), and were 0.76 J/m² too high on average, most of all on nitrides, SiC and diamond, and their differences were worse than predicting none (1.04 against 0.54 J/m²). The dipole is unchecked. Where two metals' barriers were calculated to differ by 0.65 eV or more, the measured difference was typically a third of that, so a ranking of metals is the calculation's, and may not hold in real contacts. The 25 electron barriers that were calculated at 0.6 eV or less, with 1.5 eV or more for holes, were 0.5 eV too low on average. About a fifth of the library was added after this comparison: most of its magnets, ordered alloys and semimetals, every crystal of over 24 atoms, and those with Pr, Nd or a noble gas. Eleven electron barriers with those metals, seven of them Cr's, were then 0.77 eV off, or 0.43 without Cr on BN, which was 2.2 eV too low. Three more were stopped unfinished.", "properties": {"electron barrier": {"bar": "missed, with an error in a change of substrate of 0.63 eV, against a bar of 0.40 and 1.31 for predicting no change", "least_change_taken_as_resolved": "0.65 eV"}, "hole barrier": {"bar": "missed, with an error in a change of substrate of 0.80 eV, against a bar of 0.40 and 1.71 for predicting no change", "least_change_taken_as_resolved": "0.8 eV"}}, "failed": {"a barrier's change between two metals on one substrate": "an error of 0.44 eV, against a bar of 0.40 and 0.38 for predicting no change", "work of separation": "an error in a change of 1.04 J/m², against a bar of 0.45 and 0.54 for predicting no change"}}, "known_limit": "Against measurements of liquid metals on crystals with a gap, this method's works of separation did worse than predicting no change. They are those of ideal, clean faces, and can be many times the measured ones, above all on diamond, SiC and nitrides. Our DFT code often warns that a k-mesh, which is shifted off Γ, lacks the crystal's symmetry. For 107 bulk crystals with that warning, the HSE06 gaps were within 0.1 eV of VASP's. Its effect on the slabs is untested.", "warnings": ["Zn₂SnO₄ is a small ordered cell, which stands for a crystal whose mixed atoms are usually disordered. Its gap and band edges may differ from a random one's by a few tenths of an eV.", "Nothing tests how far the two crystals would react in time, or whether this interface could be grown. Other faces, endings or oxygen contents can give very different values."], "caution": "Some of these results are doubtful; see the notes after them.", "substrate": {"formula": "Zn2SnO4", "space_group": "Imma", "lattice_lengths_A": [5.984, 6.236, 8.66], "face": "(001)", "cells_in_the_ending": 1, "outer_planes_before_relaxing": "Sn₂O₄, Zn at 1.2 Å, Zn₂O₄ at 2.2 Å", "on_the_relaxed_bare_face": "each element's outermost atom lies at a depth of 0.0 Å for O, 0.2 Å for Sn and 1.2 Å for Zn", "hse06_gap_eV": 2.82, "r2scan_rvv10_gap_without_spin_orbit_coupling_eV": 1.53, "spin_orbit_coupling_included": true, "bare_ionisation_energy_eV": 6.77, "bare_electron_affinity_eV": 3.95}, "film": {"formula": "ScAl3", "space_group": "Pm-3m", "lattice_lengths_A": [4.079, 4.079, 4.079], "face": "(110)", "cells_in_the_ending": 1, "outer_planes_before_relaxing": "ScAl, Al₂ at 1.4 Å, ScAl at 2.9 Å", "on_the_relaxed_bare_face": "each element's outermost atom lies at a depth of 0.0 Å for Al and 0.0 Å for Sc", "note": "The lattice lengths are the unstrained crystal's, and the bare levels the strained film's.", "bare_work_function_eV": 3.7}, "fit": "3 cells of ScAl₃(110) on 2 of Zn₂SnO₄(001), with [1-10] along [100], in 74.6 Å² and 216 atoms; the film is strained by +3.7% and +1.9% in the plane and −1.0% along its normal", "values": {"electron_barrier_eV": -0.04, "hole_barrier_eV": 2.86, "work_of_separation_J_per_m2": 3.02, "shortest_distance_across_A": 1.84, "interface_dipole_eV": -0.21}, "standard_errors": {"work_of_separation_J_per_m2": 0.19, "electron_barrier_eV": 0.24, "hole_barrier_eV": 0.24, "interface_dipole_eV": 0.21, "shortest_distance_across_A": 0.01}, "definitions": {"electron_barrier_eV": "The substrate's conduction edge less the Fermi level.", "hole_barrier_eV": "The Fermi level less the substrate's valence edge.", "work_of_separation_J_per_m2": "The energy to part the interface into two relaxed slabs, with the film still strained.", "shortest_distance_across_A": "The shortest distance between an atom of the substrate and one of the film.", "interface_dipole_eV": "How far joining raises the film's levels against the substrate's, from where a common vacuum level puts them.", "standard_errors": "Rough allowances for tied endings, a field in a slab, charge in r²SCAN's bands or a semimetal's gap on the k-mesh. They aren't statistical, and leave out the method's own error."}, "search": ["the learned potential PET-MAD, with D3's dispersion, relaxed 32 placings of 4 pairs of endings, and has a work of separation of 2.84 J/m² for this one", "Zn₂SnO₄ ends, before relaxing and in one cell of its face, in Sn₂O₄, Zn at 1.2 Å, Zn₂O₄ at 2.2 Å", "ScAl₃ ends, before relaxing and in one cell of its face, in ScAl, Al₂ at 1.4 Å, ScAl at 2.9 Å", "Zn₂SnO₄'s indices are on its ordered cell's axes, and its (001) is the (100) face of its parent spinel"], "other_endings": ["in the same DFT with Zn₂SnO₄ ending in Zn, Zn₂O₄ at 0.9 Å, Zn at 1.9 Å, which ranks 0.37 J/m² behind: electron barrier −0.29 eV, hole barrier 3.11 eV, dipole −0.11 eV and work of separation 2.63 J/m², with a bare ionisation energy of 6.92 eV for Zn₂SnO₄ and Al–O nearest across (its joined cell's furthest atom, of Zn, moved 2.16 Å; less sure, for charge in r²SCAN's own bands, a negative barrier, a rearranged joined cell and the start of a reaction or of mixing)", "in the same DFT with Zn₂SnO₄ ending in Zn, Zn₂O₄ at 0.9 Å, Zn at 1.9 Å and ScAl₃ ending in Al₂, ScAl at 1.4 Å, Al₂ at 2.9 Å, which ranks 0.88 J/m² behind: electron barrier −0.18 eV, hole barrier 3.00 eV, dipole +0.15 eV and work of separation 2.11 J/m², with a bare ionisation energy of 6.92 eV for Zn₂SnO₄, a bare work function of 4.07 eV for ScAl₃ and Al–O nearest across (its joined cell's furthest atom, of Al, moved 1.63 Å; less sure, for charge in r²SCAN's own bands, a negative barrier and a rearranged joined cell)", "another pair of endings ties with the first, in this ranking or in the potential's alone, so its values could have come first"], "bonding": "shortest distance across 1.84 Å (Al–O, the film's atom first); contacts within 1.17 times their covalent radii and 0.7 Å of both atoms' shortest: Al–O 5.4 per nm² at 1.84–1.91 Å, Sc–O 13.4 per nm² at 1.96–2.25 Å, Al–Sn 1.3 per nm² at 2.71 Å", "structure": {"cell_A": [[5.984, 0.0, 0.0], [0.0, 12.472, 0.0], [0.0, 0.0, 50.4]], "symbols": "Zn O O Zn Zn O O Zn O O Sn Sn O O Zn O O Zn Zn O O Zn O O Sn Sn O O Zn O O Zn Zn O O Zn O O Sn Sn O O Zn O O Zn Zn O O Zn O O Sn Sn O O Zn O O Zn Zn O O Zn O O Sn Sn O O Zn O O Zn Zn O O Zn O O Sn Sn O O Zn O O Zn Zn O O Zn O O Sn Sn O O Zn O O Zn Zn O O Zn O O Sn Sn O O Zn O O Zn Zn O O Zn O O Sn Sn O O Zn O O Zn Zn O O Zn O O Sn Sn O O Zn O O Zn Zn O O Zn O O Sn Sn O O Zn O O Zn Zn O O Zn O O Sn Sn O O Al Al Sc Al Al Al Sc Al Al Al Sc Al Al Al Sc Al Al Al Sc Al Al Al Sc Al Al Al Sc Al Al Al Sc Al Al Al Sc Al Al Al Sc Al Al Al Sc Al Al Al Sc Al", "substrate_atoms": 168, "positions_from_the_learned_potential_A": [[2.98, 4.68, 6.97], [5.98, 0.12, 7.22], [5.98, 2.99, 7.22], [1.31, 1.56, 7.37], [4.67, 1.56, 7.36], [2.99, 2.91, 7.41], [2.99, 0.2, 7.41], [5.98, 4.68, 8.09], [1.61, 1.56, 9.52], [4.38, 1.56, 9.53], [2.99, 3.1, 9.52], [2.99, 0.02, 9.52], [4.35, 4.68, 9.45], [1.63, 4.68, 9.45], [0.0, 1.56, 10.72], [2.99, 3.23, 11.55], [2.99, 6.12, 11.55], [4.49, 4.68, 11.65], [1.5, 4.68, 11.65], [0.0, 6.13, 11.78], [0.0, 3.22, 11.78], [2.99, 1.56, 12.59], [4.59, 4.68, 13.81], [1.4, 4.68, 13.81], [0.0, 0.0, 13.81], [0.0, 3.12, 13.81], [1.4, 1.56, 13.82], [4.59, 1.56, 13.82], [2.99, 4.68, 15.04], [0.0, 0.11, 15.85], [0.0, 3.01, 15.85], [1.5, 1.56, 15.98], [4.49, 1.56, 15.98], [2.99, 3.01, 16.11], [2.99, 0.11, 16.11], [0.0, 4.68, 16.92], [1.59, 1.56, 18.14], [4.39, 1.56, 18.14], [2.99, 3.12, 18.14], [2.99, 0.0, 18.14], [4.39, 4.68, 18.15], [1.59, 4.68, 18.15], [0.0, 1.56, 19.37], [2.99, 3.22, 20.18], [2.99, 6.13, 20.18], [4.49, 4.68, 20.31], [1.5, 4.68, 20.31], [0.0, 6.13, 20.44], [0.0, 3.22, 20.44], [2.99, 1.56, 21.25], [4.59, 4.68, 22.47], [1.4, 4.68, 22.47], [0.0, 0.0, 22.47], [0.0, 3.12, 22.47], [1.4, 1.56, 22.48], [4.59, 1.56, 22.48], [2.99, 4.68, 23.7], [0.0, 0.11, 24.51], [0.0, 3.01, 24.51], [1.5, 1.56, 24.64], [4.49, 1.56, 24.64], [2.99, 3.01, 24.77], [2.99, 0.11, 24.77], [0.0, 4.68, 25.58], [1.61, 1.58, 26.86], [4.41, 1.58, 26.86], [3.02, 3.13, 26.8], [3.02, 0.01, 26.79], [4.41, 4.68, 26.87], [1.59, 4.68, 26.83], [0.02, 1.59, 28.12], [2.97, 3.29, 28.87], [2.91, 6.12, 28.86], [4.43, 4.67, 29.16], [1.37, 4.72, 28.87], [5.93, 6.16, 29.18], [0.03, 3.26, 29.32], [3.02, 1.59, 29.77], [4.44, 4.99, 31.19], [1.92, 4.12, 32.27], [5.95, 12.45, 31.25], [0.24, 2.99, 31.41], [1.48, 1.39, 31.01], [4.12, 0.92, 31.27], [2.98, 10.91, 6.97], [5.98, 6.36, 7.22], [5.98, 9.23, 7.22], [1.31, 7.79, 7.37], [4.67, 7.79, 7.36], [2.99, 9.15, 7.41], [2.99, 6.44, 7.41], [5.98, 10.91, 8.09], [1.61, 7.79, 9.52], [4.38, 7.79, 9.53], [2.99, 9.33, 9.52], [2.99, 6.25, 9.52], [4.35, 10.91, 9.45], [1.63, 10.91, 9.45], [0.0, 7.79, 10.72], [2.99, 9.47, 11.55], [2.99, 12.36, 11.55], [4.49, 10.91, 11.65], [1.5, 10.91, 11.65], [0.0, 12.37, 11.78], [0.0, 9.46, 11.78], [2.99, 7.79, 12.59], [4.59, 10.91, 13.81], [1.4, 10.91, 13.81], [0.0, 6.24, 13.81], [0.0, 9.35, 13.81], [1.4, 7.79, 13.82], [4.59, 7.79, 13.82], [2.99, 10.91, 15.04], [0.0, 6.34, 15.85], [0.0, 9.25, 15.85], [1.5, 7.79, 15.98], [4.49, 7.79, 15.98], [2.99, 9.25, 16.11], [2.99, 6.34, 16.11], [0.0, 10.91, 16.92], [1.59, 7.79, 18.14], [4.39, 7.79, 18.14], [2.99, 9.35, 18.14], [2.99, 6.24, 18.14], [4.39, 10.91, 18.15], [1.59, 10.91, 18.15], [0.0, 7.79, 19.37], [2.99, 9.46, 20.18], [2.99, 12.37, 20.18], [4.49, 10.91, 20.31], [1.5, 10.91, 20.31], [0.0, 12.37, 20.44], [0.0, 9.46, 20.44], [2.99, 7.79, 21.25], [4.59, 10.91, 22.47], [1.4, 10.91, 22.47], [0.0, 6.24, 22.47], [0.0, 9.35, 22.47], [1.4, 7.79, 22.48], [4.59, 7.79, 22.48], [2.99, 10.91, 23.7], [0.0, 6.34, 24.51], [0.0, 9.25, 24.51], [1.5, 7.79, 24.64], [4.49, 7.79, 24.64], [2.99, 9.25, 24.77], [2.99, 6.34, 24.77], [0.0, 10.91, 25.58], [1.62, 7.78, 26.8], [4.39, 7.78, 26.83], [3.0, 9.35, 26.78], [3.02, 6.22, 26.79], [4.4, 10.9, 26.82], [1.59, 10.91, 26.79], [0.04, 7.74, 27.99], [2.98, 9.46, 28.83], [2.96, 12.32, 28.81], [4.47, 10.89, 28.96], [1.37, 10.99, 28.81], [5.85, 12.37, 29.17], [5.95, 9.4, 29.08], [3.26, 7.79, 29.73], [4.64, 10.69, 31.28], [1.48, 10.97, 30.85], [5.98, 6.37, 31.31], [0.28, 9.26, 31.08], [2.54, 10.18, 33.26], [4.35, 7.89, 31.33], [5.44, 10.8, 43.43], [2.64, 10.8, 43.42], [1.04, 8.72, 42.08], [4.04, 8.72, 42.29], [2.54, 10.79, 40.66], [5.53, 10.79, 40.67], [4.03, 8.71, 39.24], [1.05, 8.72, 39.23], [5.53, 10.79, 37.8], [2.56, 10.78, 37.82], [1.04, 8.65, 36.46], [4.02, 8.7, 36.31], [2.63, 10.83, 35.02], [5.48, 10.7, 35.07], [4.05, 8.72, 33.2], [1.12, 8.93, 33.72], [5.44, 2.48, 43.43], [2.64, 2.48, 43.42], [1.04, 0.4, 42.08], [4.04, 0.4, 42.29], [2.54, 2.48, 40.66], [5.53, 2.48, 40.67], [4.03, 0.4, 39.24], [1.05, 0.4, 39.23], [5.49, 2.51, 37.74], [2.57, 2.5, 37.79], [1.09, 0.43, 36.44], [4.08, 0.4, 36.23], [2.61, 2.47, 34.99], [5.38, 2.58, 34.91], [3.0, 11.79, 31.83], [0.48, 0.37, 33.86], [5.44, 6.64, 43.43], [2.64, 6.64, 43.42], [1.04, 4.56, 42.08], [4.04, 4.56, 42.29], [2.54, 6.64, 40.66], [5.53, 6.64, 40.67], [4.03, 4.56, 39.24], [1.05, 4.56, 39.23], [5.49, 6.62, 37.78], [2.6, 6.63, 37.76], [1.07, 4.6, 36.4], [4.04, 4.6, 36.29], [2.55, 6.7, 34.78], [5.41, 6.62, 34.84], [3.76, 4.5, 32.95], [0.94, 4.63, 33.7]], "relaxed_positions_A": [[2.98, 4.68, 6.97], [5.98, 0.12, 7.22], [5.98, 2.99, 7.22], [1.31, 1.56, 7.37], [4.67, 1.56, 7.36], [2.99, 2.91, 7.41], [2.99, 0.2, 7.41], [5.98, 4.68, 8.09], [1.61, 1.56, 9.52], [4.38, 1.56, 9.53], [2.99, 3.1, 9.52], [2.99, 0.02, 9.52], [4.35, 4.68, 9.45], [1.63, 4.68, 9.45], [0.0, 1.56, 10.72], [2.99, 3.23, 11.55], [2.99, 6.12, 11.55], [4.49, 4.68, 11.65], [1.5, 4.68, 11.65], [0.0, 6.13, 11.78], [0.0, 3.22, 11.78], [2.99, 1.56, 12.59], [4.59, 4.68, 13.81], [1.4, 4.68, 13.81], [0.0, 0.0, 13.81], [0.0, 3.12, 13.81], [1.4, 1.56, 13.82], [4.59, 1.56, 13.82], [2.99, 4.68, 15.04], [0.0, 0.11, 15.85], [0.0, 3.01, 15.85], [1.5, 1.56, 15.98], [4.49, 1.56, 15.98], [2.99, 3.01, 16.11], [2.99, 0.11, 16.11], [0.0, 4.68, 16.92], [1.59, 1.56, 18.14], [4.39, 1.56, 18.14], [2.99, 3.12, 18.14], [2.99, 0.0, 18.14], [4.39, 4.68, 18.15], [1.59, 4.68, 18.15], [0.0, 1.56, 19.37], [2.99, 3.22, 20.18], [2.99, 6.13, 20.18], [4.49, 4.68, 20.31], [1.5, 4.68, 20.31], [0.0, 6.13, 20.44], [0.0, 3.22, 20.44], [2.99, 1.56, 21.25], [4.59, 4.68, 22.47], [1.4, 4.68, 22.47], [0.0, 0.0, 22.47], [0.0, 3.12, 22.47], [1.4, 1.56, 22.48], [4.59, 1.56, 22.48], [2.99, 4.68, 23.7], [0.0, 0.11, 24.51], [0.0, 3.01, 24.51], [1.5, 1.56, 24.64], [4.49, 1.56, 24.64], [2.99, 3.01, 24.77], [2.99, 0.11, 24.77], [0.0, 4.68, 25.58], [1.61, 1.54, 26.83], [4.4, 1.56, 26.82], [3.01, 3.12, 26.8], [3.04, -0.02, 26.79], [4.39, 4.66, 26.82], [1.58, 4.67, 26.8], [0.0, 1.53, 28.08], [2.91, 3.27, 28.84], [2.91, 6.08, 28.85], [4.36, 4.63, 29.24], [1.28, 4.68, 28.82], [5.88, 6.08, 29.15], [-0.07, 3.15, 29.23], [3.09, 1.57, 29.71], [4.34, 4.95, 31.28], [2.36, 3.58, 33.29], [5.85, 12.39, 31.24], [0.53, 3.06, 31.27], [1.54, 1.26, 30.99], [4.16, 1.09, 31.26], [2.98, 10.91, 6.97], [5.98, 6.36, 7.22], [5.98, 9.23, 7.22], [1.31, 7.79, 7.37], [4.67, 7.79, 7.36], [2.99, 9.15, 7.41], [2.99, 6.44, 7.41], [5.98, 10.91, 8.09], [1.61, 7.79, 9.52], [4.38, 7.79, 9.53], [2.99, 9.33, 9.52], [2.99, 6.25, 9.52], [4.35, 10.91, 9.45], [1.63, 10.91, 9.45], [0.0, 7.79, 10.72], [2.99, 9.47, 11.55], [2.99, 12.36, 11.55], [4.49, 10.91, 11.65], [1.5, 10.91, 11.65], [0.0, 12.37, 11.78], [0.0, 9.46, 11.78], [2.99, 7.79, 12.59], [4.59, 10.91, 13.81], [1.4, 10.91, 13.81], [0.0, 6.24, 13.81], [0.0, 9.35, 13.81], [1.4, 7.79, 13.82], [4.59, 7.79, 13.82], [2.99, 10.91, 15.04], [0.0, 6.34, 15.85], [0.0, 9.25, 15.85], [1.5, 7.79, 15.98], [4.49, 7.79, 15.98], [2.99, 9.25, 16.11], [2.99, 6.34, 16.11], [0.0, 10.91, 16.92], [1.59, 7.79, 18.14], [4.39, 7.79, 18.14], [2.99, 9.35, 18.14], [2.99, 6.24, 18.14], [4.39, 10.91, 18.15], [1.59, 10.91, 18.15], [0.0, 7.79, 19.37], [2.99, 9.46, 20.18], [2.99, 12.37, 20.18], [4.49, 10.91, 20.31], [1.5, 10.91, 20.31], [0.0, 12.37, 20.44], [0.0, 9.46, 20.44], [2.99, 7.79, 21.25], [4.59, 10.91, 22.47], [1.4, 10.91, 22.47], [0.0, 6.24, 22.47], [0.0, 9.35, 22.47], [1.4, 7.79, 22.48], [4.59, 7.79, 22.48], [2.99, 10.91, 23.7], [0.0, 6.34, 24.51], [0.0, 9.25, 24.51], [1.5, 7.79, 24.64], [4.49, 7.79, 24.64], [2.99, 9.25, 24.77], [2.99, 6.34, 24.77], [0.0, 10.91, 25.58], [1.61, 7.77, 26.8], [4.41, 7.77, 26.8], [3.01, 9.34, 26.79], [3.03, 6.21, 26.81], [4.41, 10.89, 26.8], [1.6, 10.9, 26.78], [0.02, 7.74, 28.02], [3.04, 9.41, 28.81], [2.96, 12.3, 28.79], [4.47, 10.76, 29.08], [1.34, 11.03, 28.8], [5.8, 12.33, 29.16], [6.05, 9.39, 29.12], [3.17, 7.72, 29.85], [4.38, 10.82, 31.31], [1.47, 11.0, 30.86], [5.99, 6.22, 31.28], [1.0, 8.96, 30.93], [2.56, 10.44, 33.3], [4.6, 7.86, 31.22], [5.38, 11.03, 43.46], [2.58, 11.03, 43.45], [0.98, 8.95, 42.11], [3.98, 8.95, 42.32], [2.48, 11.03, 40.69], [5.47, 11.03, 40.69], [3.98, 8.95, 39.27], [0.99, 8.95, 39.26], [5.48, 11.01, 37.8], [2.51, 11.01, 37.83], [1.0, 8.89, 36.47], [3.98, 8.92, 36.3], [2.63, 11.03, 35.04], [5.5, 10.9, 35.1], [4.27, 9.25, 32.62], [1.14, 9.21, 33.67], [5.38, 2.71, 43.46], [2.58, 2.71, 43.45], [0.98, 0.63, 42.11], [3.98, 0.64, 42.32], [2.48, 2.71, 40.69], [5.47, 2.71, 40.69], [3.98, 0.63, 39.27], [0.99, 0.63, 39.26], [5.46, 2.71, 37.77], [2.51, 2.74, 37.8], [1.06, 0.66, 36.44], [4.05, 0.66, 36.19], [2.52, 2.75, 34.92], [5.47, 2.83, 34.97], [2.83, 12.1, 31.85], [0.29, 0.57, 33.84], [5.38, 6.87, 43.46], [2.58, 6.87, 43.45], [0.98, 4.79, 42.11], [3.98, 4.79, 42.32], [2.48, 6.87, 40.69], [5.47, 6.87, 40.69], [3.98, 4.79, 39.27], [0.99, 4.79, 39.26], [5.44, 6.88, 37.79], [2.53, 6.87, 37.77], [0.97, 4.85, 36.49], [3.95, 4.82, 36.31], [2.49, 6.94, 34.76], [5.41, 6.91, 34.89], [3.99, 4.76, 33.2], [1.05, 4.83, 33.7]], "largest_force_eV_per_A": 0.039}, "notes_on_the_results": {"warnings": ["Alone, the slab of Zn₂SnO₄ has states deep in its gap, as a face that isn't fully reconstructed does. Its bare levels, the dipole and the work may therefore be far from a real surface's, and so may the line-up where the crystals hardly bond.", "The Fermi level has reached r²SCAN's own conduction band, whose carriers hold it back, so the barriers are less sure. The edges are read just behind the relaxed atoms.", "A negative barrier's size isn't reliable, since the edges were corrected after the charge had settled, and the k-mesh misses the band's extremum. It means that there is little or no barrier, and that the other is about the gap.", "The joined cell has rearranged, moving an atom of O in Zn₂SnO₄ by 3.6 Å and an atom of Sc in ScAl₃ by 2.3 Å, and another search could end elsewhere.", "The crystals have begun to react or mix, and the values include that. These atoms have lost at least half of their shortest bonds to their own crystal, and are bonded to the other: 2 O of Zn₂SnO₄ (from Sn to Al), 1 Sn of Zn₂SnO₄ (from O to Sc) and 1 Sc of ScAl₃ (from Al to O)."]}, "run_times": ["structure search with the learned potential PET-MAD and D3 (216 atoms): 951 s on 16 vCPUs (AMD EPYC).", "r²SCAN+rVV10 potentials and edges of a bulk crystal in our DFT code (14 atoms): 10 s on 16 vCPUs (AMD EPYC).", "HSE06 band edges of a bulk crystal in our DFT code (14 atoms): 15 s on 16 vCPUs (AMD EPYC).", "r²SCAN+rVV10 relaxation of a slab in our DFT code, 7 runs (48 to 216 atoms): 36 to 1,030 s each on 16 vCPUs (AMD EPYC, Intel Xeon).", "r²SCAN+rVV10 single point of a slab in our DFT code, 5 runs (168 to 216 atoms): 264 to 619 s each on 60 vCPUs (AMD EPYC, Intel Xeon).", "r²SCAN+rVV10 single point of a slab in our DFT code, 2 runs (48 atoms): 18 to 47 s each on 16 vCPUs (AMD EPYC, Intel Xeon)."]}